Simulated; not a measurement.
{"formula": "TlCmTe2", "space_group": "R-3m", "property": "effective masses", "method": {"name": "r²SCAN+rVV10 without spin–orbit coupling or phonons, as the bare bands' conductivity masses, averaged over each edge's carriers at 300 K", "program": "The DFT code and BoltzTraP2 26.3.1", "known_error": "We have no test on magnets or on f bands, whose masses depend strongly on the functional."}, "notes": ["A carrier's mass is the harmonic mean over directions.", "The distance to the next band is the least at one k-point, among the states within 0.1 eV of the edge.", "The masses are averaged over magnetic domains.", "The moments are held in their order, which a real crystal may have lost at 300 K. Another order, even of nearly the same energy, can halve or double a heavy mass.", "In reality an actinide's 5f bands are much changed by spin–orbit coupling and by correlation, which are left out, so the figures for any edge that is made of them are only a rough guide.", "The remaining notes are on the crystal's structure and ground state.", "Nearly all the compounds of Cm from which the hull is built are copies of like elements' compounds, so a missing competing phase is likelier than usual.", "Without spin–orbit coupling, a narrow gap in r²SCAN+rVV10 of a compound of Sb, Te, Hg or Tl can be too wide as well as too narrow.", "With spin–orbit coupling a gap in r²SCAN+rVV10 is usually too narrow, so it needn't be nearer the real one than the gap without.", "r²SCAN+rVV10 can choose the wrong magnetic order, or give one to a crystal that really has none."], "caution": "Some of these results are doubtful; see the notes after them.", "structure": {"cell": {"a": 4.483, "c": 24.256}, "sites": [["Tl", "3a", 0, 0, 0], ["Cm", "3b", 0, 0, 0.5], ["Te", "6c", 0, 0, 0.2397]], "relaxed_in": "r²SCAN+rVV10", "starting_structure": "a guess, made by putting other elements into another crystal's structure, with its cell estimated from like compounds, by learned potentials and a fit to DFT's volumes"}, "values": {"electron_mass_mₑ": 0.68, "electron_masses_by_direction_mₑ": {"in the ab plane": 0.5, "along c": 2.6}, "electron_density_of_states_mass_mₑ": 1.9, "effective_density_of_conduction_states_at_300_K_per_cm3": 6.4e+19, "distance_to_the_next_conduction_band_of_its_spin_eV": 0.25, "hole_mass_mₑ": 0.3, "hole_masses_by_direction_mₑ": {"in the ab plane": 0.37, "along c": 0.22}, "hole_density_of_states_mass_mₑ": 0.3, "effective_density_of_valence_states_at_300_K_per_cm3": 4.1e+18, "distance_to_the_next_valence_band_of_its_spin_eV": 0.74}, "ground_state": {"method": "r²SCAN+rVV10", "program": "dft", "energy_above_hull_meV_per_atom": 0, "magnetic_order": "antiferromagnetic"}, "notes_on_the_results": {"notes": ["HSE06 puts a band edge in another valley, so the masses may differ from these.", "The magnetic cell is twice as large as the crystal's primitive cell. That folds the bands, so the next band can be the same one, brought from another wavevector."]}, "run_times": {"this_property": ["r²SCAN+rVV10 single point with band energies, 7 runs (8 atoms, 196 k-points, spin-polarised): from 21 s (bands at 1 k-point) to 1.8 min (bands at 320 k-points) on 16 vCPUs (Intel Xeon), summing to 9.0 min.", "BoltzTraP2, band interpolation and Boltzmann transport (8 atoms, 12 bands, 642 irreducible k-points): 38 s on 4 vCPUs (AMD EPYC).", "Together these used 2.5 vCPU-hours."]}}